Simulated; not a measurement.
{"title": "Ordered monolayers of R–COOH (R = biphenyl-4-yl) on bare NiAl(110)", "method": "Plane-wave PAW DFT in VASP 6.6.1, at 0 K with no vibrations. rev-vdW-DF2 relaxed the structures, and r²SCAN+rVV10, optB88-vdW and BEEF-vdW are single points on those. The three vdW-DFs use VASP's recommended PAW datasets at 500 eV, and r²SCAN+rVV10 harder ones at 600 eV. The single points have real-space projectors, a dipole correction and on a metal a finer mesh of k-points than the relaxations. Smearing is Gaussian, of 0.15 eV on a metal and otherwise 0.03, and energies are extrapolated to none. At each density, rigid molecules with extended chains were packed from random starts, the learned potential PET-MAD-S with D3 relaxed and varied the best of those, and DFT relaxed the lowest few. The free molecule is the lowest of up to four conformers, with its chain extended.", "known_errors": "This kind of calculation missed our marks against measured monolayers, each of which was compared at its measured density, or else at the one with the lowest energy per molecule. For 33 layers the change of work function was off by 0.5 to 0.6 eV (69 to 87%, by the functional), mostly too negative, which is about as poor as guessing one value. Only 8 of those were measured from a clean face, and there rev-vdW-DF2 was off by 0.4 eV (56%). The tilts of 22 were off by 23° (109%), mostly too large. The thicknesses of 13 were off by 18%, and the densities of 18 by 19%, both mostly too small. The energies are unchecked. A second, harder search of 55 random layers found a packing over 0.1 eV lower for 3 of them, by up to 0.3 eV (16%). It moved their changes of work function, which depend strongly on the packing, by about 0.14 eV (12%) on average, and by up to 1.6 eV. Finer k-points moved 16 layers' energies by at most 0.02 eV (0.3% on average). The layer is a perfect crystal with at most three molecules in its cell, on a flat face. So small a cell can space the heads unevenly, which overstates a layer's crowding. A real layer has disordered chains, domains and pinholes, and may rebuild the face, as thiolates do on Cu, Ag and Au by binding adatoms. The search started from the stated form of the head, with acidic protons free to move, so another form may be lower. No barrier to forming the layer, or to its falling apart, was calculated. The energies leave out the entropy that a gas loses on binding, and any solvent, so they don't by themselves say which density forms. ", "face": {"name": "bare NiAl(110)", "made": "The slab was cut from the bulk crystal, with 4 atomic layers. The lowest 2 are held at the bulk's places. It keeps the lattice constants of r²SCAN+rVV10, and was relaxed again in each layer's own cell."}, "molecule": {"formula": "C₁₃H₁₀O₂", "smiles": "OC(=O)c1ccc(cc1)c1ccccc1", "R": "biphenyl-4-yl"}, "equation": "R–COOH → RCOO* + ½ H₂", "notation": "* marks what is on the face, and a negative energy is downhill from the clean face and the gas. A tilt is from the face's normal, and the thickness runs from the clean face's highest atom to each molecule's highest, both other than H, and is averaged over the cell's molecules. The change of work function is that of the vacuum level over the face, against that under the slab.", "layers": [{"molecules_per_nm²": 4.33, "area_per_molecule_Å²": 23.1, "molecules_in_the_cell": 2, "k_points": "6×6", "energy_of_the_equation_per_molecule_eV": {"rev-vdW-DF2": -2.22, "r²SCAN+rVV10": -2.26, "optB88-vdW": -2.63, "BEEF-vdW": -1.97}, "energy_per_area_in_rev-vdW-DF2_eV_per_nm²": -9.6, "change_of_work_function_eV": {"rev-vdW-DF2": -2.05, "r²SCAN+rVV10": -2.25, "optB88-vdW": -2.03, "BEEF-vdW": -1.98}, "work_function_of_the_clean_slab_eV": {"rev-vdW-DF2": 4.89, "r²SCAN+rVV10": 4.86, "optB88-vdW": 4.88, "BEEF-vdW": 4.89}, "tilt_of_each_tail_degrees": [12, 12], "thickness_Å": 11.0, "each_molecule's_bonds_to_the_face_Å": ["O–Al 1.89, O–Al 1.89", "O–Al 1.89, O–Al 1.89"], "packings_relaxed_with_the_potential": 80, "DFT's_other_packings_above_it_eV_per_molecule": [0.0, 0.06]}, {"molecules_per_nm²": 3.46, "area_per_molecule_Å²": 28.9, "molecules_in_the_cell": 2, "k_points": "5×6", "energy_of_the_equation_per_molecule_eV": {"rev-vdW-DF2": -2.09, "r²SCAN+rVV10": -2.11, "optB88-vdW": -2.47, "BEEF-vdW": -1.88}, "energy_per_area_in_rev-vdW-DF2_eV_per_nm²": -7.2, "change_of_work_function_eV": {"rev-vdW-DF2": -1.76, "r²SCAN+rVV10": -1.94, "optB88-vdW": -1.74, "BEEF-vdW": -1.69}, "work_function_of_the_clean_slab_eV": {"rev-vdW-DF2": 4.89, "r²SCAN+rVV10": 4.86, "optB88-vdW": 4.88, "BEEF-vdW": 4.89}, "tilt_of_each_tail_degrees": [26, 32], "thickness_Å": 10.1, "each_molecule's_bonds_to_the_face_Å": ["O–Al 1.89, O–Al 1.89", "O–Al 1.89, O–Al 1.91"], "packings_relaxed_with_the_potential": 80}], "between_the_densities": {"molecules_per_nm²_with_the_lowest_energy_per_molecule": {"rev-vdW-DF2": 4.33, "r²SCAN+rVV10": 4.33, "optB88-vdW": 4.33, "BEEF-vdW": 4.33}, "one_density_is_within_0.05_eV_of_the_lowest_in_every_method": true, "energy_of_each_added_molecule_eV": {"from 3.46 to 4.33 per nm²": {"rev-vdW-DF2": -2.7, "r²SCAN+rVV10": -2.9, "optB88-vdW": -3.3, "BEEF-vdW": -2.3}}, "note": "An added molecule's energy is a small difference between two layers, which magnifies their errors several times."}, "structure_of_one_layer": {"molecules_per_nm²": 4.33, "cell_Å": [[-5.715, 4.041, 0.0], [-5.715, -4.041, 0.0], [0.0, 0.0, 36.0]], "atoms_Å": ["Ni -5.71 2.02 1.00 held", "Al -4.29 0.00 1.00 held", "Ni -5.71 0.00 3.02 held", "Al -4.29 2.02 3.02 held", "Ni -5.71 2.02 5.10", "Al -9.99 -0.00 5.01", "Ni 0.00 -0.01 6.85", "Al -4.26 -2.04 7.34", "Ni -2.86 2.02 1.00 held", "Al -1.43 0.00 1.00 held", "Ni -2.86 0.00 3.02 held", "Al -7.14 -2.02 3.02 held", "Ni -2.86 2.02 5.05", "Al -7.15 -0.00 5.01", "Ni -8.57 -0.01 6.90", "Al -7.16 2.01 7.34", "Ni -5.71 -2.02 1.00 held", "Al -10.00 0.00 1.00 held", "Ni 0.00 0.00 3.02 held", "Al -4.29 -2.02 3.02 held", "Ni -5.71 -2.02 5.10", "Al -4.28 -0.00 5.01", "Ni -5.71 -0.01 6.85", "Al -4.26 2.00 7.34", "Ni -2.86 -2.02 1.00 held", "Al -7.14 0.00 1.00 held", "Ni -8.57 0.00 3.02 held", "Al -7.14 2.02 3.02 held", "Ni -2.86 -2.02 5.05", "Al -1.43 -0.00 5.01", "Ni -2.85 -0.01 6.90", "Al -7.16 -2.03 7.34", "O -6.83 -1.89 9.20", "C -5.70 -1.86 9.80", "O -4.57 -2.02 9.20", "C -5.69 -1.59 11.25", "C -6.80 -1.00 11.86", "C -6.78 -0.71 13.22", "C -5.65 -1.02 14.01", "C -4.54 -1.62 13.38", "C -4.55 -1.90 12.02", "C -5.64 -0.72 15.46", "C -6.74 -1.05 16.26", "C -6.74 -0.77 17.63", "C -5.64 -0.13 18.21", "C -4.54 0.21 17.42", "C -4.54 -0.10 16.05", "H -7.67 -0.73 11.24", "H -7.63 -0.20 13.68", "H -3.67 -1.88 13.99", "H -3.69 -2.37 11.54", "H -7.60 -1.57 15.82", "H -7.59 -1.06 18.24", "H -5.64 0.11 19.28", "H -3.68 0.73 17.85", "H -3.68 0.18 15.44", "O -6.83 2.16 9.20", "C -5.70 2.18 9.80", "O -4.57 2.02 9.20", "C -5.69 2.45 11.25", "C -6.80 3.05 11.86", "C -6.78 3.33 13.22", "C -5.66 3.02 14.01", "C -4.55 2.43 13.38", "C -4.56 2.15 12.02", "C -5.65 3.32 15.46", "C -6.75 2.99 16.26", "C -6.74 3.27 17.63", "C -5.64 3.91 18.21", "C -4.54 4.25 17.42", "C -4.54 3.94 16.06", "H -7.67 3.31 11.24", "H -7.63 3.84 13.68", "H -3.67 2.16 13.99", "H -3.70 1.67 11.54", "H -7.61 2.47 15.82", "H -7.60 2.99 18.24", "H -5.64 4.14 19.28", "H -3.68 4.76 17.86", "H -3.68 4.22 15.44"]}, "run_times": ["rev-vdW-DF2 relaxation of a molecule in VASP, with the learned potential PET-MAD-S choosing the steps, 2 runs (25 atoms): 323 to 347 s each on 32 vCPUs (AMD EPYC).", "single points of a molecule in VASP, in rev-vdW-DF2, optB88-vdW, BEEF-vdW (25 atoms): 504 s on 32 vCPUs (AMD EPYC).", "single points of a molecule in VASP, in r²SCAN+rVV10 (25 atoms): 459 s on 32 vCPUs (AMD EPYC).", "rev-vdW-DF2 relaxation of a molecule in VASP, with the learned potential PET-MAD-S choosing the steps (2 atoms): 160 s on 8 vCPUs (AMD EPYC).", "single points of a molecule in VASP, in rev-vdW-DF2, optB88-vdW, BEEF-vdW (2 atoms): 206 s on 8 vCPUs (AMD EPYC).", "single points of a molecule in VASP, in r²SCAN+rVV10 (2 atoms): 183 s on 8 vCPUs (AMD EPYC).", "search over packings with the learned potential PET-MAD-S and D3, 2 runs (80 to 88 atoms): 356 to 644 s each on 32 vCPUs (AMD EPYC).", "rev-vdW-DF2 relaxation in VASP, with the learned potential PET-MAD-S choosing the steps, 6 runs (80 to 88 atoms): 1,103 to 4,257 s each on 32 vCPUs (AMD EPYC, Intel Xeon).", "rev-vdW-DF2 relaxation in VASP, with the learned potential PET-MAD-S choosing the steps, 7 runs (32 to 40 atoms): 768 to 1,294 s each on 16 vCPUs (AMD EPYC, Intel Xeon).", "single points in VASP, in rev-vdW-DF2, optB88-vdW, BEEF-vdW, 4 runs (80 to 88 atoms): 2,574 to 3,451 s each on 32 vCPUs (AMD EPYC, Intel Xeon).", "single points in VASP, in rev-vdW-DF2, optB88-vdW, BEEF-vdW, 4 runs (32 to 40 atoms): 2,266 to 3,900 s each on 16 vCPUs (AMD EPYC).", "single points in VASP, in r²SCAN+rVV10, 4 runs (32 to 88 atoms): 4,828 to 12,618 s each on 32 vCPUs (AMD EPYC, Intel Xeon).", "single points in VASP, in rev-vdW-DF2, with spin, 2 runs (80 to 88 atoms): 1,134 to 1,967 s each on 32 vCPUs (AMD EPYC)."]}